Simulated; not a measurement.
{"formula": "Y2Cu7Ga3", "space_group": "P2/m", "property": "orbital make-up of the electronic states", "method": {"name": "r²SCAN, with Löwdin's projections of the states", "program": "our DFT code", "known_error": "In our tests on 61 crystals, our DFT code and VASP agreed within 0.05 eV on a centre and 1 point on a share nine times in ten, but another choice of orbitals often changes a share by 10 to 60% of itself, and typically moves a centre by 0.1 eV, or by 0.3 for an early metal's d and 0.7 for a metal's p."}, "notes": ["Our DFT code projects the states on free atoms' orbitals, made orthogonal by Löwdin's method, and our own script averages over energy, so counts and shares are approximate.", "A shell's centre is the mean energy of the middle 80% of its filled states, over all its element's atoms, and its marks are the means around their 10% and 90% points. Its count includes its share of the bonds, so a formally empty shell has one too.", "Energies are from the Fermi level, and states are counted down to −12 eV, or −17 for Y 4d, Ga 4s and Ga 4p. A shell may have gaps between its marks, so its centre is a mean and needn't be a level. Weight in a distant band can pull a mark far out, and the centre too.", "Densities of states are of both spins, and are converged to about 5%, except beside narrow peaks and in dips. Those at the Fermi level are averaged over about 0.1 eV, so beside a steep edge they take in its tail.", "The rest of the states lies in shells that aren't named, such as most elements' outer s, or in no orbital, as between the atoms. Most metals' empty p shells aren't projected on, so their neighbours' counts and shares take in part of that weight.", "The d shell of Y is wide enough to take in part of the neighbours' states, so its weight in the filled states and at the Fermi level can be too high."], "structure": {"cell": {"a": 5.057, "b": 4.104, "c": 8.803, "beta": 90.76}, "sites": [["Y", "2m", 0.2501, 0, 0.2486], ["Cu", "1b", 0, 0.5, 0], ["Cu", "1e", 0.5, 0.5, 0], ["Cu", "1f", 0, 0.5, 0.5], ["Cu", "2m", 0.2453, 0, 0.5822], ["Cu", "2m", 0.2532, 0, 0.92], ["Ga", "1h", 0.5, 0.5, 0.5], ["Ga", "2n", 0.235, 0.5, 0.756]], "relaxed_in": "r²SCAN", "starting_structure": "a guess, made by putting other elements into another crystal's structure, and relaxing or resizing it with learned potentials"}, "values": {"filled_shells": {"Y 4d": {"electrons_per_atom": 2.2, "centre_eV": -2.46, "lower_mark_eV": -6.4, "upper_mark_eV": -0.3}, "Cu 3d": {"electrons_per_atom": 9.7, "centre_eV": -3.3, "lower_mark_eV": -4.4, "upper_mark_eV": -2.2}, "Ga 4s": {"electrons_per_atom": 1.2, "centre_eV": -7.07, "lower_mark_eV": -9.6, "upper_mark_eV": -2.0}, "Ga 4p": {"electrons_per_atom": 2.7, "centre_eV": -3.32, "lower_mark_eV": -7.0, "upper_mark_eV": -0.5}}, "states_at_the_fermi_level_per_eV_per_atom": 0.38, "mean_states_per_eV_per_atom_in_ranges_from_the_fermi_level": {"−1.5 to 0 eV": 0.47, "−0.3 to 0 eV": 0.42, "0 to 0.3 eV": 0.39, "0 to 1.5 eV": 0.32}, "shares_at_the_fermi_level_percent": {"Y 4d": 32, "Ga 4p": 27, "Cu 3d": 17, "Ga 4s": 2, "the rest": 21}, "states_at_the_fermi_level_per_eV_per_atom_of_its_element": {"Y 4d": 0.74, "Cu 3d": 0.11, "Ga 4s": 0.038, "Ga 4p": 0.41}}, "ground_state": {"method": "r²SCAN", "program": "our DFT code", "energy_above_hull_meV_per_atom": 0, "magnetic_order": "none"}, "notes_on_the_results": {"notes": ["Within 1.5 eV of the Fermi level the density of states, per eV and atom and averaged over about 0.1 eV, is highest (0.52) at −0.75 eV. Within 1.5 eV of the Fermi level it is lowest (0.23) at the upper end of that range."]}, "run_times": {"this_property": ["Our DFT code, r²SCAN single point with density of states (12 atoms, 252 k-points, 1,664-point k-mesh for the density of states): 62 s on 16 vCPUs (AMD EPYC)."]}}